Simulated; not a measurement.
{"property": "how strain changes a point defect's energies", "host": "3C-SiC", "formula": "SiC", "defect": "N on a site of C", "symbol": "N_C", "method": "Plane-wave PAW DFT, in a supercell of 256 sites with one k-point away from Γ, Gaussian smearing of 0.01 eV and no symmetry, at 0 K and without vibrations, dispersion or spin–orbit coupling. Each charge starts from its own lowest site, structure and spin, which a search of many sites, rebonded shapes and random moves had found in r²SCAN and HSE06, without strain and with an older build. HSE06 relaxed the atoms to 0.005 eV/Å without strain, and to 0.01 at each strain of the series. DD-r²SCAN and r²SCAN each moved the atoms again, without strain. Each method has its own lattice and elastic constants, and its cutoff's middle is 510 eV in HSE06, 570 eV in DD-r²SCAN and 570 eV in r²SCAN. DD-r²SCAN is a dielectric-dependent global hybrid on r²SCAN, whose 15.3% of exact exchange is the inverse of r²SCAN's optical permittivity. G₀W₀ gives only the slope of the host's gap, on r²SCAN's orbitals and lattice and among 6×6×6 k-points. Each relaxed cell was searched for lower electronic states. A strained one starts from the unstrained structure and magnetic order, so another form may come lower under strain. Dipoles come from the stress less the perfect supercell's, averaged over the defect's own symmetry. Charged formation energies have Kumagai and Oba's correction, with r²SCAN's static permittivity and its slope in the strain. Their dipoles take the band edge's own slope, in place of the program's estimated offset.", "known_error": "Against measurements, and as a share of their mean size, HSE06 missed the volumes of 12 dopants in Si, Ge, GaAs and diamond by 20% on average, the pressure shifts of 16 levels in Si, Ge, GaAs and InP by 19%, and the traceless dipoles of 6 defects in Si and diamond by 26%, with every clear sign right. Most of those levels' shifts are largely the band's own. No other host was checked, and so no oxide or nitride.", "definitions": "Strain and stress are positive in tension. The conventional cell's a lies along x and its b in the plane of x and y, and tensors are listed as xx, yy, zz, yz, xz and xy. The elastic dipole is minus the formation energy's slope in the strain, with the atoms' chemical potentials fixed. The relaxation volume is that energy's slope in the pressure, where 1 Å³ is 6.24 meV/GPa. It's the crystal's change of volume at a fixed number of sites. An atom's listed neighbours are only its nearest, and may leave out bonds that are over about a tenth longer. A charged defect's values depend on where its electrons go, and have the Fermi level tied to the valence band's top unless they name the conduction band. Where a strain splits either edge, dipoles and slopes take its mean, while the series takes the highest valence state and the lowest conduction one. Under biaxial strain the crystal is a film on the named plane with a free face, and under uniaxial stress a bar along the named direction with free sides, both by linear elasticity.", "notes": [], "host_crystal": {"space_group": "F-43m", "a_b_c_Å": {"HSE06": [4.349, 4.349, 4.349], "DD-r²SCAN": [4.344, 4.344, 4.344], "r²SCAN": [4.357, 4.357, 4.357]}, "volume_per_atom_Å3": {"HSE06": 10.28, "DD-r²SCAN": 10.25, "r²SCAN": 10.34}, "bulk_modulus_GPa": {"HSE06": 232, "DD-r²SCAN": 235, "r²SCAN": 226}, "elastic_constants_in_HSE06_GPa": {"C11": 416, "C12": 140, "C44": 259}, "band_gap_eV": {"HSE06": 2.22, "DD-r²SCAN": 2.6, "r²SCAN": 1.72}, "gap_under_pressure_meV_per_GPa": {"HSE06": -2.6, "DD-r²SCAN": -1.9, "r²SCAN": -2.8, "G₀W₀": -0.7}, "dipole_to_add_per_unit_charge_for_the_conduction_band_in_HSE06_eV": [-0.6, -0.6, -0.6, 0.0, 0.0, 0.0]}, "states": [{"charge": 1, "net_spin_μB": 0, "structure_in_HSE06": {"point_group_within_0.04_Å": "-43m", "in_words": "One N has 4 Si at 1.90 to 1.91 Å, and lies on a site of C, which in the perfect crystal has 4 neighbours at a mean 1.88 Å.", "nearest_atoms_Å": ["N 0.00 0.00 0.00", "Si -1.10 -1.10 -1.10", "Si 1.10 1.10 -1.10", "Si 1.10 -1.10 1.10", "Si -1.10 1.10 1.10"]}, "Bader_charges_and_volumes_in_HSE06": "N -2.37 e and 14.5 Å³; the perfect host's C -2.86 e and 16.3 Å³; the perfect host's Si +2.86 e and 4.3 Å³", "elastic_dipole_eV": {"HSE06": [-4.1, -4.1, -4.1, 0.0, 0.0, 0.0], "DD-r²SCAN": [-4.2, -4.2, -4.2, 0.0, 0.0, 0.0], "r²SCAN": [-3.8, -3.8, -3.8, 0.0, 0.0, 0.0]}, "relaxation_volume_Å3": {"HSE06": -2.8, "DD-r²SCAN": -2.9, "r²SCAN": -2.7}, "relaxation_volume_with_the_Fermi_level_at_the_conduction_band_Å3": {"HSE06": -3.2, "DD-r²SCAN": -3.2, "r²SCAN": -3.1}, "slopes_of_the_formation_energy": {"meV_per_%_of_biaxial_strain": {"(0 0 1)": {"HSE06": 55, "DD-r²SCAN": 57, "r²SCAN": 52}}, "meV_per_%_of_strain_under_uniaxial_stress": {"[1 1 0]": {"HSE06": 29, "DD-r²SCAN": 30, "r²SCAN": 27}}}}], "agreement_of_the_methods": "Each of the defect's volumes and slopes has 3 methods. Of the 4 that aren't close to zero, they agree on every sign, and their range is a median 8% of the largest size.", "series_in_HSE06": {"hydrostatic_pressure": {"volume_change_%": [-1.5, 0.0, 1.5], "pressure_GPa": [3.59, 0.0, -3.37], "band_gap_eV": [2.214, 2.224, 2.232], "charge_+1": {"change_in_formation_energy_meV": [-62, 0, 60], "the_same_at_the_conduction_band_meV": [-72, 0, 69], "mean_distance_from_N_to_its_4_nearest_Si_Å": [1.894, 1.905, 1.915]}}, "biaxial_strain_on_(0 0 1)": {"strain_%": [-2.0, -1.0, 0.0, 1.0, 2.0], "stress_GPa": [-9.89, -4.78, 0.0, 4.47, 8.65], "volume_change_per_unit_strain": 1.33, "band_gap_eV": [2.02, 2.123, 2.224, 2.052, 1.89], "rise_of_the_valence_top_beyond_its_mean_slope_meV": [89, 42, 0, 77, 153], "what_spin–orbit_coupling_would_add_to_that_rise_meV": [0, 0, 0, -4, -4], "charge_+1": {"change_in_formation_energy_meV": [-28, -15, 0, 130, 253], "the_same_at_the_conduction_band_meV": [-231, -115, 0, -42, -81], "mean_distance_from_N_to_its_4_nearest_Si_Å": [1.886, 1.895, 1.905, 1.914, 1.923]}}, "uniaxial_stress_along_[1 1 0]": {"strain_%": [-1.0, 0.0, 1.0], "stress_GPa": [-5.02, 0.0, 4.76], "volume_change_per_unit_strain": 0.7, "band_gap_eV": [2.122, 2.224, 2.128], "rise_of_the_valence_top_beyond_its_mean_slope_meV": [70, 0, 40], "what_spin–orbit_coupling_would_add_to_that_rise_meV": [-5, 0, -4], "charge_+1": {"change_in_formation_energy_meV": [40, 0, 68], "the_same_at_the_conduction_band_meV": [-62, 0, -28], "mean_distance_from_N_to_its_4_nearest_Si_Å": [1.9, 1.905, 1.909]}}}, "run_times": ["HSE06 relaxation and search for lower states of the perfect supercell, in the DFT code (256 atoms): 37 s on one H200.", "HSE06 relaxation and search for lower states, in the DFT code (256 atoms): 31 s on one H200.", "HSE06 relaxations and searches for lower states under strain of the perfect supercell, in the DFT code, 2 runs (256 atoms): 50 to 97 s each on one H200.", "HSE06 relaxations and searches for lower states under strain of the perfect supercell, in the DFT code (256 atoms): 57 s on one H100.", "HSE06 relaxations and searches for lower states under strain, in the DFT code (256 atoms): 201 s on one H200.", "DD-r²SCAN relaxation and search for lower states of the perfect supercell, in the DFT code (256 atoms): 44 s on one H200.", "DD-r²SCAN relaxation and search for lower states, in the DFT code (256 atoms): 45 s on one H200.", "r²SCAN relaxation and search for lower states of the perfect supercell, in the DFT code (256 atoms): 160 s on 8 vCPUs (AMD EPYC).", "r²SCAN relaxation and search for lower states, in the DFT code (256 atoms): 251 s on 8 vCPUs (AMD EPYC)."]}